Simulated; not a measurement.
{"material": "Fm-3m Pd(111) on R-3 ZnTiO₃(10-14)", "family": "metals on semiconductors and insulators", "design": {"substrate": "ZnTiO3", "film": "Pd", "fit": 1}, "method": "One abrupt interface between two stoichiometric slabs in vacuum, at 0 K, with the film strained to the substrate. Indices are on the axes of each space group's standard setting. Each crystal was relaxed beforehand in r²SCAN+rVV10 in VASP. The learned potential PET-MAD ranked its faces and endings, and with D3 chose the arrangement, and but for magnetic metals and some other magnets set the film's thinning and inner displacements and each slab's far face, which DFT holds as they are. r²SCAN+rVV10 in our DFT code (PAW, 480 eV, dipole correction) relaxed up to 6 Å on each side of the interface, and the same atoms of each slab alone, for up to three pairs of endings. The values are those of the pair with the highest work of separation less the cost of its two cuts, which is the potential's less what the bare slabs gain in DFT. Band edges are those of the unstrained bulk crystals in HSE06, plus any spin–orbit shift from r²SCAN in VASP, lined up by the atoms' potentials in each slab's middle, and followed to the interface along any field there.", "check_against_measurements": {"summary": "The barriers were compared with published measurements on 249 pairs, whatever face was measured and with a pair's two barriers related by its measured gap, and were 0.45 eV off for electrons and 0.53 for holes (root mean square), with the largest misses on wide gaps. Their differences between two substrates under one metal beat predicting none, though for electrons only narrowly without the gaps of over 5 eV, but those between two metals on one substrate didn't: they were 0.44 eV off against 0.38, though 70% of those measured at 0.2 eV or more had the right sign. The works were compared with those of 62 pairs, mostly from liquid drops on ceramics or glass and then raised by 28% (the median by which the solid metals' calculated surface energies exceed their liquids' measured surface tensions), and were 0.76 J/m² too high on average, most of all on nitrides, SiC and diamond, and their differences were worse than predicting none (1.04 against 0.54 J/m²). The dipole is unchecked. Where two metals' barriers were calculated to differ by 0.65 eV or more, the measured difference was typically a third of that, so a ranking of metals is the calculation's, and may not hold in real contacts. The 25 electron barriers that were calculated at 0.6 eV or less, with 1.5 eV or more for holes, were 0.5 eV too low on average. About a fifth of the library was added after this comparison: most of its magnets, ordered alloys and semimetals, every crystal of over 24 atoms, and those with Pr, Nd or a noble gas. Eleven electron barriers with those metals, seven of them Cr's, were then 0.77 eV off, or 0.43 without Cr on BN, which was 2.2 eV too low. Three more were stopped unfinished.", "properties": {"electron barrier": {"bar": "missed, with an error in a change of substrate of 0.63 eV, against a bar of 0.40 and 1.31 for predicting no change", "least_change_taken_as_resolved": "0.65 eV"}, "hole barrier": {"bar": "missed, with an error in a change of substrate of 0.80 eV, against a bar of 0.40 and 1.71 for predicting no change", "least_change_taken_as_resolved": "0.8 eV"}}, "failed": {"a barrier's change between two metals on one substrate": "an error of 0.44 eV, against a bar of 0.40 and 0.38 for predicting no change", "work of separation": "an error in a change of 1.04 J/m², against a bar of 0.45 and 0.54 for predicting no change"}}, "known_limit": "Against measurements of liquid metals on crystals with a gap, this method's works of separation did worse than predicting no change. They are those of ideal, clean faces, and can be many times the measured ones, above all on diamond, SiC and nitrides. Our DFT code often warns that a k-mesh, which is shifted off Γ, lacks the crystal's symmetry. For 107 bulk crystals with that warning, the HSE06 gaps were within 0.1 eV of VASP's. Its effect on the slabs is untested.", "warnings": ["Nothing tests how far the two crystals would react in time, or whether this interface could be grown. Other faces, endings or oxygen contents can give very different values."], "caution": "Some of these results are doubtful; see the notes after them.", "substrate": {"formula": "ZnTiO3", "space_group": "R-3", "lattice_lengths_A": [5.069, 5.069, 13.822], "face": "(10-14)", "cells_in_the_ending": 1, "outer_planes_before_relaxing": "O, O₂ at 0.7 Å, ZnTi at 1.1 Å, ZnTi at 1.5 Å (the cut goes through a plane of O₂, and leaves it partly filled, with O)", "on_the_relaxed_bare_face": "each element's outermost atom lies at a depth of 0.0 Å for O, 1.0 Å for Ti and 1.1 Å for Zn", "hse06_gap_eV": 4.76, "r2scan_rvv10_gap_without_spin_orbit_coupling_eV": 3.45, "spin_orbit_coupling_included": true, "bare_ionisation_energy_eV": 8.35, "bare_electron_affinity_eV": 3.59}, "film": {"formula": "Pd", "space_group": "Fm-3m", "lattice_lengths_A": [3.897, 3.897, 3.897], "face": "(111)", "cells_in_the_ending": 1, "outer_planes_before_relaxing": "Pd, Pd at 2.3 Å", "note": "The lattice lengths are the unstrained crystal's, and the bare levels the strained film's.", "bare_work_function_eV": 5.26}, "fit": "11 cells of Pd(111) on 2 of ZnTiO₃(10-14), with [2-31] along [20-2-1], in 75.5 Å² and 206 atoms; the film is strained by +4.9% and −0.5% in the plane and −1.8% along its normal", "values": {"electron_barrier_eV": 1.84, "hole_barrier_eV": 2.93, "work_of_separation_J_per_m2": 1.36, "shortest_distance_across_A": 2.0, "interface_dipole_eV": -0.17}, "standard_errors": {}, "definitions": {"electron_barrier_eV": "The substrate's conduction edge less the Fermi level.", "hole_barrier_eV": "The Fermi level less the substrate's valence edge.", "work_of_separation_J_per_m2": "The energy to part the interface into two relaxed slabs, with the film still strained.", "shortest_distance_across_A": "The shortest distance between an atom of the substrate and one of the film.", "interface_dipole_eV": "How far joining raises the film's levels against the substrate's, from where a common vacuum level puts them."}, "search": ["the learned potential PET-MAD, with D3's dispersion, relaxed 32 placings, and has a work of separation of 1.48 J/m² for this one", "ZnTiO₃ ends, before relaxing and in one cell of its face, in O, O₂ at 0.7 Å, ZnTi at 1.1 Å, ZnTi at 1.5 Å (the cut goes through a plane of O₂, and leaves it partly filled, with O)"], "other_endings": [], "bonding": "shortest distance across 2.00 Å (Pd–O, the film's atom first); contacts within 1.17 times their covalent radii and 0.7 Å of both atoms' shortest: Pd–O 9.3 per nm² at 2.00–2.34 Å, Pd–Zn 9.3 per nm² at 2.63–2.92 Å, Pd–Ti 1.3 per nm² at 2.65 Å", "structure": {"cell_A": [[0.0, 7.449, 0.0], [-10.139, 0.0, 0.0], [0.0, 0.0, 44.8]], "symbols": "O O O Ti Zn Zn Ti O O O O O O Ti Zn Zn Ti O O O O O O Ti Zn Zn Ti O O O O O O Ti Zn Zn Ti O O O O O O Ti Zn Zn Ti O O O O O O Ti Zn Zn Ti O O O O O O Ti Zn Zn Ti O O O O O O Ti Zn Zn Ti O O O O O O Ti Zn Zn Ti O O O O O O Ti Zn Zn Ti O O O O O O Ti Zn Zn Ti O O O O O O Ti Zn Zn Ti O O O O O O Ti Zn Zn Ti O O O O O O Ti Zn Zn Ti O O O Pd Pd Pd Pd Pd Pd Pd Pd Pd Pd Pd Pd Pd Pd Pd Pd Pd Pd Pd Pd Pd Pd Pd Pd Pd Pd Pd Pd Pd Pd Pd Pd Pd Pd Pd Pd Pd Pd Pd Pd Pd Pd Pd Pd Pd Pd Pd Pd Pd Pd Pd Pd Pd Pd Pd Pd Pd Pd Pd Pd Pd Pd Pd Pd Pd Pd", "substrate_atoms": 140, "positions_from_the_learned_potential_A": [[-1.58, 0.07, 6.86], [-0.71, 4.83, 7.55], [-4.32, 1.16, 7.55], [-5.32, 6.61, 7.82], [-5.19, 2.86, 8.02], [-2.48, 4.57, 8.4], [-2.69, 0.66, 8.16], [-3.49, 6.26, 8.36], [-1.97, 2.45, 8.55], [-1.08, 7.14, 9.35], [-4.1, 3.59, 9.52], [-3.29, 0.89, 10.22], [-1.72, 4.52, 10.33], [-2.57, 2.58, 10.52], [-2.56, 6.35, 10.64], [-5.11, 0.45, 10.91], [-5.09, 4.13, 11.02], [-0.88, 2.24, 11.24], [-4.37, 5.84, 11.32], [-3.54, 3.18, 12.03], [-1.55, 7.0, 12.23], [-0.7, 4.36, 12.95], [-4.22, 0.5, 12.98], [-5.07, 6.08, 13.26], [-5.07, 2.29, 13.33], [-2.53, 3.91, 13.65], [-2.53, 0.12, 13.72], [-3.39, 5.7, 14.0], [-1.83, 1.84, 14.03], [-0.98, 6.65, 14.75], [-4.09, 3.0, 14.95], [-3.23, 0.36, 15.66], [-1.68, 3.95, 15.7], [-2.53, 2.08, 15.97], [-2.53, 5.74, 16.05], [-5.07, 7.36, 16.36], [-5.07, 3.57, 16.44], [-0.85, 1.7, 16.72], [-4.37, 5.29, 16.75], [-3.52, 2.65, 17.47], [-1.55, 6.45, 17.66], [-0.7, 3.81, 18.38], [-4.22, 7.4, 18.41], [-5.07, 5.53, 18.69], [-5.07, 1.74, 18.76], [-2.53, 3.36, 19.08], [-2.53, 7.02, 19.15], [-3.39, 5.15, 19.43], [-1.83, 1.29, 19.47], [-0.99, 6.1, 20.16], [-4.09, 2.44, 20.41], [-3.24, 7.27, 21.09], [-1.68, 3.38, 21.14], [-2.55, 1.52, 21.42], [-2.58, 5.15, 21.41], [-5.07, 6.84, 21.8], [-5.08, 2.98, 21.9], [-0.85, 1.13, 22.13], [-4.38, 4.72, 22.18], [-3.5, 2.09, 22.95], [-1.51, 5.89, 22.93], [-0.66, 3.18, 23.85], [-4.19, 6.87, 23.83], [-5.05, 4.99, 24.08], [-4.88, 1.19, 24.49], [-2.48, 2.77, 24.6], [-2.44, 6.41, 24.4], [-3.36, 4.63, 24.79], [-1.83, 0.68, 24.82], [-1.01, 5.51, 25.36], [-6.65, 0.07, 6.86], [-5.78, 4.83, 7.55], [-9.39, 1.16, 7.55], [-0.25, 6.61, 7.82], [-0.13, 2.86, 8.02], [-7.55, 4.57, 8.4], [-7.76, 0.66, 8.16], [-8.56, 6.26, 8.36], [-7.04, 2.45, 8.55], [-6.15, 7.14, 9.35], [-9.17, 3.59, 9.52], [-8.35, 0.89, 10.22], [-6.78, 4.52, 10.33], [-7.64, 2.58, 10.52], [-7.63, 6.35, 10.64], [-0.04, 0.45, 10.91], [-0.02, 4.13, 11.02], [-5.95, 2.24, 11.24], [-9.44, 5.84, 11.32], [-8.61, 3.18, 12.03], [-6.62, 7.0, 12.23], [-5.77, 4.36, 12.95], [-9.29, 0.5, 12.98], [-10.14, 6.08, 13.26], [-10.14, 2.29, 13.33], [-7.6, 3.91, 13.65], [-7.6, 0.12, 13.72], [-8.46, 5.7, 14.0], [-6.9, 1.84, 14.03], [-6.05, 6.65, 14.75], [-9.16, 3.0, 14.95], [-8.3, 0.36, 15.66], [-6.75, 3.95, 15.7], [-7.6, 2.08, 15.97], [-7.6, 5.74, 16.05], [-10.14, 7.36, 16.36], [-10.14, 3.57, 16.44], [-5.92, 1.7, 16.72], [-9.44, 5.29, 16.75], [-8.59, 2.65, 17.47], [-6.62, 6.45, 17.66], [-5.77, 3.81, 18.38], [-9.29, 7.4, 18.41], [-10.14, 5.53, 18.69], [-10.14, 1.74, 18.76], [-7.6, 3.36, 19.08], [-7.6, 7.02, 19.15], [-8.46, 5.15, 19.43], [-6.9, 1.29, 19.47], [-6.04, 6.1, 20.18], [-9.16, 2.44, 20.38], [-8.31, 7.26, 21.1], [-6.75, 3.39, 21.16], [-7.6, 1.52, 21.41], [-7.6, 5.18, 21.44], [-0.0, 6.81, 21.74], [-0.01, 2.98, 21.85], [-5.93, 1.16, 22.11], [-9.42, 4.69, 22.15], [-8.58, 2.08, 22.92], [-6.61, 5.9, 23.05], [-5.71, 3.24, 23.87], [-9.25, 6.85, 23.88], [-10.03, 4.92, 24.04], [-10.12, 1.18, 24.21], [-7.53, 2.75, 24.49], [-7.53, 6.55, 24.52], [-8.39, 4.55, 24.81], [-6.87, 0.81, 24.78], [-6.01, 5.7, 25.53], [-5.43, 0.98, 37.94], [-6.6, 7.34, 35.74], [-7.78, 6.25, 33.57], [-5.26, 1.1, 31.38], [-6.43, 0.02, 29.24], [-6.73, 1.53, 26.88], [-3.59, 6.4, 37.94], [-4.76, 5.31, 35.74], [-5.94, 4.22, 33.57], [-3.45, 6.51, 31.38], [-4.65, 5.4, 29.2], [-4.79, 7.06, 26.97], [-4.51, 3.69, 37.94], [-5.68, 2.6, 35.74], [-6.86, 1.51, 33.57], [-4.37, 3.78, 31.36], [-5.55, 2.66, 29.11], [-5.83, 4.2, 27.04], [-0.82, 7.07, 37.94], [-2.0, 5.99, 35.74], [-3.17, 4.89, 33.57], [-0.68, 7.18, 31.37], [-1.93, 6.08, 29.2], [-2.07, 0.38, 26.93], [-1.75, 4.37, 37.94], [-2.92, 3.28, 35.74], [-4.1, 2.18, 33.57], [-1.61, 4.47, 31.38], [-2.8, 3.35, 29.17], [-3.1, 4.94, 27.01], [-2.67, 1.66, 37.94], [-3.84, 0.57, 35.74], [-5.02, 6.92, 33.57], [-2.52, 1.76, 31.36], [-3.68, 0.68, 29.13], [-3.96, 2.25, 26.77], [-8.2, 0.3, 37.94], [-9.37, 6.66, 35.74], [-0.41, 5.57, 33.57], [-8.04, 0.43, 31.39], [-9.22, 6.8, 29.25], [-9.46, 0.99, 26.86], [-9.12, 5.04, 37.94], [-0.15, 3.95, 35.74], [-1.33, 2.86, 33.57], [-8.97, 5.15, 31.41], [-0.01, 4.06, 29.22], [-0.22, 5.8, 27.18], [-10.04, 2.33, 37.94], [-1.07, 1.24, 35.74], [-2.25, 0.15, 33.57], [-9.89, 2.44, 31.37], [-0.91, 1.35, 29.18], [-1.17, 3.0, 26.99], [-6.36, 5.72, 37.94], [-7.53, 4.63, 35.74], [-8.7, 3.54, 33.57], [-6.2, 5.83, 31.4], [-7.4, 4.7, 29.26], [-7.67, 6.36, 27.16], [-7.28, 3.01, 37.94], [-8.45, 1.92, 35.74], [-9.63, 0.83, 33.57], [-7.12, 3.1, 31.38], [-8.3, 2.04, 29.12], [-8.57, 3.64, 26.91]], "relaxed_positions_A": [[-1.58, 0.07, 6.86], [-0.71, 4.83, 7.55], [-4.32, 1.16, 7.55], [-5.32, 6.61, 7.82], [-5.19, 2.86, 8.02], [-2.48, 4.57, 8.4], [-2.69, 0.66, 8.16], [-3.49, 6.26, 8.36], [-1.97, 2.45, 8.55], [-1.08, 7.14, 9.35], [-4.1, 3.59, 9.52], [-3.29, 0.89, 10.22], [-1.72, 4.52, 10.33], [-2.57, 2.58, 10.52], [-2.56, 6.35, 10.64], [-5.11, 0.45, 10.91], [-5.09, 4.13, 11.02], [-0.88, 2.24, 11.24], [-4.37, 5.84, 11.32], [-3.54, 3.18, 12.03], [-1.55, 7.0, 12.23], [-0.7, 4.36, 12.95], [-4.22, 0.5, 12.98], [-5.07, 6.08, 13.26], [-5.07, 2.29, 13.33], [-2.53, 3.91, 13.65], [-2.53, 0.12, 13.72], [-3.39, 5.7, 14.0], [-1.83, 1.84, 14.03], [-0.98, 6.65, 14.75], [-4.09, 3.0, 14.95], [-3.23, 0.36, 15.66], [-1.68, 3.95, 15.7], [-2.53, 2.08, 15.97], [-2.53, 5.74, 16.05], [-5.07, 7.36, 16.36], [-5.07, 3.57, 16.44], [-0.85, 1.7, 16.72], [-4.37, 5.29, 16.75], [-3.52, 2.65, 17.47], [-1.55, 6.45, 17.66], [-0.7, 3.81, 18.38], [-4.22, 7.4, 18.41], [-5.07, 5.53, 18.69], [-5.07, 1.74, 18.76], [-2.53, 3.36, 19.08], [-2.53, 7.02, 19.15], [-3.39, 5.15, 19.43], [-1.83, 1.29, 19.47], [-0.98, 6.1, 20.16], [-4.09, 2.45, 20.41], [-3.24, 7.27, 21.09], [-1.68, 3.38, 21.13], [-2.55, 1.52, 21.43], [-2.58, 5.15, 21.42], [-5.07, 6.84, 21.81], [-5.07, 2.98, 21.91], [-0.85, 1.14, 22.12], [-4.38, 4.73, 22.19], [-3.49, 2.1, 22.94], [-1.51, 5.88, 22.92], [-0.66, 3.18, 23.86], [-4.2, 6.89, 23.84], [-5.04, 4.99, 24.09], [-4.87, 1.21, 24.55], [-2.49, 2.74, 24.63], [-2.44, 6.42, 24.39], [-3.35, 4.64, 24.79], [-1.8, 0.67, 24.8], [-1.01, 5.51, 25.36], [-6.65, 0.07, 6.86], [-5.78, 4.83, 7.55], [-9.39, 1.16, 7.55], [-0.25, 6.61, 7.82], [-0.13, 2.86, 8.02], [-7.55, 4.57, 8.4], [-7.76, 0.66, 8.16], [-8.56, 6.26, 8.36], [-7.04, 2.45, 8.55], [-6.15, 7.14, 9.35], [-9.17, 3.59, 9.52], [-8.35, 0.89, 10.22], [-6.78, 4.52, 10.33], [-7.64, 2.58, 10.52], [-7.63, 6.35, 10.64], [-0.04, 0.45, 10.91], [-0.02, 4.13, 11.02], [-5.95, 2.24, 11.24], [-9.44, 5.84, 11.32], [-8.61, 3.18, 12.03], [-6.62, 7.0, 12.23], [-5.77, 4.36, 12.95], [-9.29, 0.5, 12.98], [-10.14, 6.08, 13.26], [-10.14, 2.29, 13.33], [-7.6, 3.91, 13.65], [-7.6, 0.12, 13.72], [-8.46, 5.7, 14.0], [-6.9, 1.84, 14.03], [-6.05, 6.65, 14.75], [-9.16, 3.0, 14.95], [-8.3, 0.36, 15.66], [-6.75, 3.95, 15.7], [-7.6, 2.08, 15.97], [-7.6, 5.74, 16.05], [-10.14, 7.36, 16.36], [-10.14, 3.57, 16.44], [-5.92, 1.7, 16.72], [-9.44, 5.29, 16.75], [-8.59, 2.65, 17.47], [-6.62, 6.45, 17.66], [-5.77, 3.81, 18.38], [-9.29, 7.4, 18.41], [-10.14, 5.53, 18.69], [-10.14, 1.74, 18.76], [-7.6, 3.36, 19.08], [-7.6, 7.02, 19.15], [-8.46, 5.15, 19.43], [-6.9, 1.29, 19.47], [-6.04, 6.1, 20.18], [-9.15, 2.44, 20.38], [-8.31, 7.26, 21.09], [-6.75, 3.39, 21.16], [-7.59, 1.52, 21.41], [-7.6, 5.18, 21.45], [-0.0, 6.81, 21.76], [-0.01, 2.97, 21.86], [-5.93, 1.16, 22.11], [-9.42, 4.69, 22.16], [-8.58, 2.07, 22.93], [-6.6, 5.91, 23.05], [-5.71, 3.25, 23.87], [-9.24, 6.84, 23.86], [-10.03, 4.91, 24.05], [-10.08, 1.18, 24.28], [-7.53, 2.74, 24.51], [-7.53, 6.54, 24.52], [-8.37, 4.55, 24.81], [-6.85, 0.81, 24.81], [-6.02, 5.7, 25.54], [-5.45, 0.99, 37.93], [-6.62, 7.35, 35.73], [-7.8, 6.26, 33.56], [-5.26, 1.12, 31.36], [-6.45, 0.04, 29.24], [-6.72, 1.55, 26.88], [-3.61, 6.41, 37.93], [-4.78, 5.32, 35.73], [-5.96, 4.23, 33.56], [-3.47, 6.52, 31.38], [-4.68, 5.42, 29.22], [-4.8, 7.07, 26.99], [-4.53, 3.7, 37.93], [-5.7, 2.61, 35.73], [-6.88, 1.52, 33.56], [-4.39, 3.79, 31.37], [-5.57, 2.68, 29.11], [-5.83, 4.21, 27.05], [-0.84, 7.08, 37.93], [-2.01, 6.0, 35.73], [-3.19, 4.9, 33.56], [-0.7, 7.19, 31.37], [-1.94, 6.09, 29.19], [-2.07, 0.4, 26.92], [-1.76, 4.38, 37.93], [-2.94, 3.29, 35.73], [-4.11, 2.19, 33.56], [-1.63, 4.48, 31.39], [-2.83, 3.37, 29.18], [-3.13, 4.95, 27.0], [-2.69, 1.67, 37.93], [-3.86, 0.58, 35.73], [-5.03, 6.93, 33.56], [-2.54, 1.77, 31.36], [-3.69, 0.69, 29.12], [-3.96, 2.25, 26.78], [-8.22, 0.31, 37.93], [-9.39, 6.67, 35.73], [-0.43, 5.58, 33.56], [-8.06, 0.45, 31.38], [-9.25, 6.81, 29.25], [-9.47, 1.03, 26.88], [-9.14, 5.05, 37.93], [-0.17, 3.96, 35.73], [-1.35, 2.87, 33.56], [-8.99, 5.17, 31.41], [-0.03, 4.08, 29.24], [-0.23, 5.83, 27.17], [-10.06, 2.34, 37.93], [-1.09, 1.26, 35.73], [-2.27, 0.16, 33.56], [-9.9, 2.45, 31.38], [-0.94, 1.36, 29.19], [-1.18, 3.03, 27.01], [-6.37, 5.73, 37.93], [-7.54, 4.64, 35.73], [-8.72, 3.55, 33.56], [-6.22, 5.85, 31.41], [-7.42, 4.72, 29.26], [-7.7, 6.39, 27.16], [-7.29, 3.02, 37.93], [-8.47, 1.93, 35.73], [-9.64, 0.84, 33.56], [-7.13, 3.11, 31.39], [-8.31, 2.07, 29.13], [-8.57, 3.67, 26.93]], "largest_force_eV_per_A": 0.013}, "notes_on_the_results": {"warnings": ["ZnTiO₃'s bare levels, and so the dipole, are those of its partly filled plane, and may be far from a real surface's. So may the line-up, where the crystals hardly bond."]}, "run_times": ["structure search with the learned potential PET-MAD and D3 (206 atoms): 363 s on 16 vCPUs (AMD EPYC).", "r²SCAN+rVV10 potentials and edges of a bulk crystal in our DFT code (10 atoms): 10 s on 16 vCPUs (AMD EPYC).", "HSE06 band edges of a bulk crystal in our DFT code (10 atoms): 10 s on 16 vCPUs (AMD EPYC).", "r²SCAN+rVV10 relaxation of a slab in our DFT code, 3 runs (66 to 206 atoms): 50 to 689 s each on 16 vCPUs (AMD EPYC, Intel Xeon).", "r²SCAN+rVV10 single point of a slab in our DFT code (206 atoms): 299 s on 60 vCPUs (Intel Xeon).", "r²SCAN+rVV10 single point of a slab in our DFT code, 2 runs (66 to 140 atoms): 133 to 151 s each on 16 vCPUs (Intel Xeon)."]}